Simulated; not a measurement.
{"formula": "BaMnCm2S5", "space_group": "I4/mcm", "property": "effective masses", "method": {"name": "r²SCAN without spin–orbit coupling or phonons, as the bare bands' conductivity masses, averaged over each edge's carriers at 300 K", "program": "The DFT code and BoltzTraP2 26.3.1", "known_error": "We have no test on magnets or on f bands, whose masses depend strongly on the functional."}, "notes": ["A carrier's mass is the harmonic mean over directions.", "The distance to the next band is the least at one k-point, among the states within 0.1 eV of the edge.", "The moments are held in their order, which a real crystal may have lost at 300 K. Another order, even of nearly the same energy, can halve or double a heavy mass.", "In reality an actinide's 5f bands are much changed by spin–orbit coupling and by correlation, which are left out, so the figures for any edge that is made of them are only a rough guide.", "Coordinates of k are in the reciprocal axes of the conventional cell.", "The remaining notes are on the crystal's structure and ground state.", "Nearly all the compounds of Cm from which the hull is built are copies of like elements' compounds, so a missing competing phase is likelier than usual.", "r²SCAN can choose the wrong magnetic order, or give one to a crystal that really has none."], "caution": "Some of these results are doubtful; see the notes after them.", "structure": {"cell": {"a": 7.815, "c": 13.701}, "sites": [["Ba", "4a", 0, 0, 0.25], ["Mn", "4b", 0, 0.5, 0.25], ["Cm", "8h", 0.162, 0.662, 0], ["S", "4c", 0, 0, 0], ["S", "16l", 0.1519, 0.6519, 0.3678]], "relaxed_in": "r²SCAN", "starting_structure": "a guess, made by putting other elements into another crystal's structure, with its cell estimated from like compounds, by learned potentials and a fit to DFT's volumes"}, "values": {"electron_mass_mₑ": 0.82, "electron_masses_by_direction_mₑ": {"in the ab plane": 0.64, "along c": 1.8}, "electron_density_of_states_mass_mₑ": 0.91, "effective_density_of_conduction_states_at_300_K_per_cm3": 2.2e+19, "conduction_bottom_at": "zone-boundary point k = (0, 0, 1)", "distance_to_the_next_conduction_band_of_its_spin_eV": 0.41, "hole_mass_mₑ": 2.1, "hole_masses_by_direction_mₑ": {"in the ab plane": 2.4, "along c": 1.8}, "hole_density_of_states_mass_mₑ": 4.3, "effective_density_of_valence_states_at_300_K_per_cm3": 2.2e+20, "valence_top_at": "Γ", "distance_to_the_next_valence_band_of_its_spin_eV": 0.0}, "ground_state": {"method": "r²SCAN", "program": "dft", "energy_above_hull_meV_per_atom": 26, "magnetic_order": "antiferromagnetic"}, "notes_on_the_results": {"notes": ["HSE06 puts the valence top at zone-boundary point k = (0, 0, 1), so the holes' masses may differ from these.", "The remaining notes are on the crystal's structure and ground state.", "In rougher runs, whose k-points may differ, another magnetic order has nearly the lowest one's energy, and a gap in r²SCAN that is about 0.3 eV narrower.", "Without a U, the gap in r²SCAN of a compound with moments on an open d shell can be several times too narrow."]}, "run_times": {"this_property": ["r²SCAN single point with band energies, 7 runs (18 atoms, 5×5×5 k-mesh, spin-polarised): from 54 s (bands at 32 k-points) to 6.1 min (bands at 320 k-points) on 16 vCPUs, summing to 23 min.", "BoltzTraP2, band interpolation and Boltzmann transport (18 atoms, 8 bands, 543 irreducible k-points): 22 s on 4 vCPUs (AMD EPYC).", "Together these used 6.1 vCPU-hours."]}}